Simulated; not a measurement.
{"series": "Wet etching by H₂O₂ with HCl, as an oxidant, with 3 further water molecules: Si–SiH₃, with H or SiH₃ on the centre", "what_changes": "the number of SiH₃ groups on the centre", "about": "These values are gathered from the members' own records, and the series may have further members that aren't given here. A pair of members is compared in the methods that have both. The methods disagree on it if two put it in opposite orders, each by more than any stated margin, and it's otherwise too close to tell if one is within that margin. Signs are counted likewise. A percentage is null where the mean size is within the margin. Agreement between methods doesn't show that they're right.", "quantities": [{"quantity": "the free-energy barrier at 25 °C, in kJ/mol, as the largest rise from the separate reactants, their complex or an intermediate", "methods_and_checks": ["Each cluster is a free molecule, whose name gives the bond that breaks after a dash, or as atoms 1 and 2 of its SMILES, and one step's rate isn't a film's etch rate. The functionals' values are def2-TZVPD single points by PySCF 2.15.1, in SMD water unless another continuum is named, on B3LYP-D4's structures, which a learned potential proposed, and with B3LYP-D4's vibrations. Any CCSD(T) is Psi4 1.11's DLPNO, with MP2's correction to the basis limit and ωB97M-V's solvation. The separate reactants are the cluster alone, and the etchant with its waters, each at 1 mol/L but for water, which is pure. Every method's barrier is along the path whose top is the lowest found by ωB97M-V, though it may start from a minimum beside that path, and every method's highest free energy is on that same path, which needn't be the lowest by the other methods. These calculations missed their check against measurements. ωB97M-V's barriers are 13 kJ/mol (17%) off on average for molecules in water, and order 49 of 53 clearly different pairs rightly, but its differences are about as far off as the measured ones are large. Against films' etch rates it's 27 kJ/mol (30%) off for Si, Ge and their compounds, and 44 (54%) too low for metals' oxides. It orders only 24 of 35 clear pairs of films rightly, and wrongly makes nitride faster than silica in dilute HF, and Ge slower than Si in H₂O₂.", "In our oxidations by peroxides, ωB97M-V is on average 14 kJ/mol (about 12% of the barrier) above CCSD(T) at 100 highest saddles whose O–O is over 1.7 Å, by up to 49, but on average level with it at 292 shorter ones. So a barrier with a long O–O is probably too high, and its choice between two mechanisms with unlike O–O lengths is unreliable.", "The products' complex is the lowest oxidised form that was found, which may lie further steps beyond the last saddle.", "The etchant's parts start together, and the cost of bringing them together from a dilute bath is left out."], "members": [{"member": "SiH₃–SiH₃", "note": "Oxidation in several steps. Its zero leaves out the coming together of Cl⁻, H₃O⁺ and H₂O₂ from a dilute bath, whose free energy is +42 kJ/mol by ωB97M-V at 1 mol/L, from three waters round each. Its record lists a doubt.", "ωB97M-V": 134.4, "LC-ωPBE-D3(BJ)": 146.1, "CCSD(T)": 143.4, "ωB97M-V in C-PCM": 145.5}, {"member": "SiH₂(SiH₃)–SiH₃", "note": "Oxidation in one step. Its zero leaves out the coming together of Cl⁻, H₃O⁺ and H₂O₂ from a dilute bath, whose free energy is +42 kJ/mol by ωB97M-V at 1 mol/L, from three waters round each. Its record lists a doubt.", "ωB97M-V": 133.3, "PBE0-D3(BJ)": 125.3, "LC-ωPBE-D3(BJ)": 150.2, "CCSD(T)": 134.6, "ωB97M-V in C-PCM": 139.4}, {"member": "SiH(SiH₃)₂–SiH₃", "note": "Oxidation in one step. Its zero leaves out the coming together of Cl⁻, H₃O⁺ and H₂O₂ from a dilute bath, whose free energy is +42 kJ/mol by ωB97M-V at 1 mol/L, from three waters round each. Its record lists a doubt.", "ωB97M-V": 142.0, "PBE0-D3(BJ)": 128.1, "r²SCAN-D4": 96.0, "LC-ωPBE-D3(BJ)": 162.4, "ωB97M-V in C-PCM": 154.1}, {"member": "Si(SiH₃)₃–SiH₃", "note": "Oxidation in one step. Its zero leaves out the coming together of Cl⁻, H₃O⁺ and H₂O₂ from a dilute bath, whose free energy is +42 kJ/mol by ωB97M-V at 1 mol/L, from three waters round each. Its record lists a doubt.", "ωB97M-V": 127.7, "PBE0-D3(BJ)": 120.5, "LC-ωPBE-D3(BJ)": 144.7, "ωB97M-V in C-PCM": 133.9}]}, {"quantity": "the path's highest free energy above the separate reactants at 25 °C, in kJ/mol", "methods_and_checks": ["Each cluster is a free molecule, whose name gives the bond that breaks after a dash, or as atoms 1 and 2 of its SMILES, and one step's rate isn't a film's etch rate. The functionals' values are def2-TZVPD single points by PySCF 2.15.1, in SMD water unless another continuum is named, on B3LYP-D4's structures, which a learned potential proposed, and with B3LYP-D4's vibrations. Any CCSD(T) is Psi4 1.11's DLPNO, with MP2's correction to the basis limit and ωB97M-V's solvation. The separate reactants are the cluster alone, and the etchant with its waters, each at 1 mol/L but for water, which is pure. Every method's barrier is along the path whose top is the lowest found by ωB97M-V, though it may start from a minimum beside that path, and every method's highest free energy is on that same path, which needn't be the lowest by the other methods. These calculations missed their check against measurements. ωB97M-V's barriers are 13 kJ/mol (17%) off on average for molecules in water, and order 49 of 53 clearly different pairs rightly, but its differences are about as far off as the measured ones are large. Against films' etch rates it's 27 kJ/mol (30%) off for Si, Ge and their compounds, and 44 (54%) too low for metals' oxides. It orders only 24 of 35 clear pairs of films rightly, and wrongly makes nitride faster than silica in dilute HF, and Ge slower than Si in H₂O₂.", "In our oxidations by peroxides, ωB97M-V is on average 14 kJ/mol (about 12% of the barrier) above CCSD(T) at 100 highest saddles whose O–O is over 1.7 Å, by up to 49, but on average level with it at 292 shorter ones. So a barrier with a long O–O is probably too high, and its choice between two mechanisms with unlike O–O lengths is unreliable.", "The products' complex is the lowest oxidised form that was found, which may lie further steps beyond the last saddle.", "The etchant's parts start together, and the cost of bringing them together from a dilute bath is left out."], "members": [{"member": "SiH₃–SiH₃", "ωB97M-V": 134.4, "LC-ωPBE-D3(BJ)": 146.1, "CCSD(T)": 143.4, "ωB97M-V in C-PCM": 145.5}, {"member": "SiH₂(SiH₃)–SiH₃", "ωB97M-V": 133.3, "PBE0-D3(BJ)": 125.3, "LC-ωPBE-D3(BJ)": 150.2, "CCSD(T)": 134.6, "ωB97M-V in C-PCM": 139.4}, {"member": "SiH(SiH₃)₂–SiH₃", "ωB97M-V": 142.0, "PBE0-D3(BJ)": 128.1, "r²SCAN-D4": 96.0, "LC-ωPBE-D3(BJ)": 162.4, "ωB97M-V in C-PCM": 154.1}, {"member": "Si(SiH₃)₃–SiH₃", "ωB97M-V": 127.7, "PBE0-D3(BJ)": 120.5, "LC-ωPBE-D3(BJ)": 144.7, "ωB97M-V in C-PCM": 133.9}]}]}